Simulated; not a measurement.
{"formula": "Ra2CdB6O12", "space_group": "R-3", "property": "Bader charges", "method": {"name": "r²SCAN, with Bader's analysis of the density", "program": "our DFT code", "known_error": "In our tests on over 100 crystals, our DFT code's and VASP's mean charges of an element differed by 0.01 e in the median, and by about 0.3 e at most, in perchlorates, where our DFT code's match a calculation with all the electrons."}, "notes": ["Sites are numbered by element in the order of the structure's list, and are given only where an element's atoms differ by 0.05 e or more.", "A Bader charge is not an oxidation state: in a salt it's usually smaller, and in an alloy it also counts how the atoms share the space.", "Our own script averages the atoms' charges, and gives any maximum of the density on a bond between two like atoms of a non-metal or metalloid to those atoms.", "The values leave out spin–orbit coupling.", "The remaining notes are on the crystal's structure and ground state.", "Nearly all the compounds of Ra from which the hull is built are copies of like elements' compounds, so a missing competing phase is likelier than usual.", "The gap in r²SCAN is typically 20 to 30% too narrow, by our tests."], "values": {"mean_charges_e": {"Ra": 1.72, "Cd": 1.41, "B": 2.41, "O": -1.61}, "charges_of_unlike_sites_e": {"O1": -1.56, "O2": -1.65}, "mean_basin_volumes_Å3": {"Ra": 27.5, "Cd": 14.4, "B": 1.6, "O": 15.5}}, "structure": {"cell": {"a": 7.268, "c": 17.393}, "sites": [["Ra", "6c", 0, 0, 0.2121], ["Cd", "3a", 0, 0, 0], ["B", "18f", 0.0511, 0.2172, 0.5868], ["O", "18f", 0.009, 0.7578, 0.0845], ["O", "18f", 0.0484, 0.2089, 0.4113]], "relaxed_in": "r²SCAN", "starting_structure": "a guess, made by putting other elements into another crystal's structure, with its cell estimated from like compounds, by learned potentials and a fit to DFT's volumes"}, "ground_state": {"method": "r²SCAN", "program": "our DFT code", "energy_above_hull_meV_per_atom": 0, "magnetic_order": "none"}, "run_times": {"this_property": ["Our DFT code, r²SCAN single point with Bader charges (21 atoms, 162 k-points): 7 s on 16 vCPUs (AMD EPYC)."]}}